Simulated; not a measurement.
{"formula": "Ta3MnAl2C", "space_group": "Fd-3m", "property": "Bader charges", "method": {"name": "r²SCAN, with Bader's analysis of the density", "program": "our DFT code", "known_error": "In our tests on over 100 crystals, our DFT code's and VASP's mean charges of an element differed by 0.01 e in the median, and by about 0.3 e at most, in perchlorates, where our DFT code's match a calculation with all the electrons."}, "notes": ["A Bader charge is not an oxidation state: in a salt it's usually smaller, and in an alloy it also counts how the atoms share the space.", "Our own script averages the atoms' charges, and gives any maximum of the density on a bond between two like atoms of a non-metal or metalloid to those atoms.", "Electrons between the atoms, as in an electride, count as an atom's unless the density has a maximum there.", "The values leave out spin–orbit coupling.", "The remaining notes are on the crystal's structure and ground state.", "r²SCAN can give a metal moments that are too large, or that the real one lacks, and can choose the wrong order."], "caution": "The crystal's structure or ground state is in some doubt; see the notes after the results.", "structure": {"origin_choice": 2, "cell": {"a": 11.657}, "sites": [["Ta", "48f", 0.4346, 0.125, 0.125], ["Mn", "16c", 0, 0, 0], ["Al", "32e", 0.209, 0.209, 0.209], ["C", "16d", 0.5, 0.5, 0.5]], "relaxed_in": "r²SCAN", "starting_structure": "a guess, made by putting other elements into another crystal's structure, and relaxing or resizing it with learned potentials"}, "values": {"mean_charges_e": {"Ta": 0.9, "Mn": -1.7, "Al": 0.55, "C": -2.08}, "mean_basin_volumes_Å3": {"Ta": 15.4, "Mn": 19.3, "Al": 11.0, "C": 11.4}}, "ground_state": {"method": "r²SCAN", "program": "our DFT code", "energy_above_hull_meV_per_atom": 0, "magnetic_order": "ferromagnetic", "kind_of_order_is_decided_in_this_method": false}, "notes_on_the_results": {"notes": ["The remaining notes are on the crystal's structure and ground state.", "The magnetic order is undecided, since the lowest states are too close to rank with confidence."]}, "run_times": {"this_property": ["Our DFT code, r²SCAN single point with Bader charges (28 atoms, 6×6×6 k-mesh, spin-polarised): 69 s on 16 vCPUs (Intel Xeon)."]}}